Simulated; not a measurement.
{"formula": "Ba3SrOs2O9", "space_group": "P-3m1", "property": "altermagnetism and spin splitting", "method": {"name": "r²SCAN", "program": "dft", "known_error": "Its classing of a given order agreed with a second analysis for all 137 antiferromagnets in our tests, so it is as sure as the calculated order and structure."}, "notes": ["In the calculated order, spins are opposed in all of the Os–Os pairs at 4.08 Å and in none at 5.90 Å. The real crystal's pattern can be another.", "The values leave out spin–orbit coupling.", "The remaining notes are on the crystal's structure and ground state.", "With spin–orbit coupling a gap in r²SCAN is usually too narrow, so it needn't be nearer the real one than the gap without.", "The magnetic orders were compared without spin–orbit coupling, which is strong on Os, and can change which is lowest.", "r²SCAN can choose the wrong magnetic order, or give one to a crystal that really has none."], "caution": "The crystal's structure or ground state is in some doubt; see the notes after the results.", "values": {"is_altermagnet": false, "largest_spin_moment_within_a_sphere_μB": 1.15}, "structure": {"cell": {"a": 5.896, "c": 7.352}, "sites": [["Ba", "1a", 0, 0, 0], ["Ba", "2d", "1/3", "2/3", 0.3246], ["Sr", "1b", 0, 0, 0.5], ["Os", "2d", "1/3", "2/3", 0.847], ["O", "3e", 0.5, 0, 0], ["O", "6i", 0.1818, 0.8182, 0.697]], "relaxed_in": "r²SCAN", "starting_structure": "a guess, made by putting other elements into another crystal's structure, and relaxing or resizing it with learned potentials"}, "ground_state": {"method": "r²SCAN", "program": "dft", "energy_above_hull_meV_per_atom": 0, "magnetic_order": "antiferromagnetic"}, "notes_on_the_results": {"notes": ["It isn't an altermagnet, since an inversion takes one spin's atoms to the other's, which makes the two spins' bands the same at every k-point. None of the orders that were searched is one.", "The remaining notes are on the crystal's structure and ground state.", "Without a U, the gap in r²SCAN of a compound with moments on an open d shell can be several times too narrow."]}}